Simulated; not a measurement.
{"property": "local vibrational modes of a defect", "host": "zinc-blende GaAs", "formula": "GaAs", "defect": "O on a site of As paired with Si on a site of As", "symbol": "O_As–Si_As", "charge": "0", "space_group_of_the_host": "F-43m", "series": ["Local modes of Si on a site of As paired with another defect, in zinc-blende GaAs", "Local modes of O_As–Si_As in zinc-blende GaAs, by charge", "Local modes of O_As–Si_As(0) across hosts"], "method": "Every value is calculated by DFT, and not measured, in the plane-wave PAW program VASP 6.6.1, and is in the meta-GGA r²SCAN unless it's under another method's name. The cell has 64 sites, on the lattice of r²SCAN in our DFT code, with a shifted 2×2×2 k-mesh, a cutoff of 500 eV and the PAW files As_GW, Ga_d_GW, O_GW_new and Si. Each run began with a rough one in PBEsol. The form and spin that it starts from were the lowest at this charge in HSE06, in a search of many sites, shapes and spins in our DFT code, on an earlier build, in which this charge is stable for some Fermi levels. That leaves out states whose carrier spreads into the host's bands. Such a search misses a lower form in about 4% of cases. r²SCAN relaxed that start, and moved each light atom (O#1 and Si#2) by ±0.02 Å along three axes. The other force constants began as the perfect supercell's in r²SCAN, with guessed springs for new bonds. Those that a local mode needs were then calculated, by further moves along it, until at least 95% of it lay along calculated moves. That analysis is by our own code. To compare methods, r²SCAN, the screened hybrid HSE06 and the GGAs PBEsol and RPBE were each set to relax the defect in a cell of 64 sites with one k-point, and to move it there along the highest of those modes, up to three (only the highest of a degenerate set), allowing for a small change in their shape. All keep that one lattice. Each method's own would change its values. There is no dispersion term, spin–orbit coupling, temperature or zero-point expansion of the lattice.", "lab_check": "For modes of heavier atoms, r²SCAN passed a check against 45 measured lines in semiconductors, with none in an oxide. It found no mode for one. Its harmonic values of the rest were 2.0% off on average and 9% at worst, and its changes between defects in one host were 8% off, with the right sign in 269 of the 270 that were over 3%. HSE06 was about 2% off, and PBEsol and RPBE 3 to 4% too low. Over both H and heavier atoms, 45 isotope shifts were 4.6% off. Most of the measured lines were read in abstracts, reviews and tables, and no mode in a gap of the host's bands was among them.", "known_error": "No larger cell was tried in this host. In silicon, a cell of this size with this k-mesh mostly gave wavenumbers up to 3% lower than one of 216 sites, and another structure for H beside Pt or Ag. Harder PAW files at 950 eV changed 115 defects' modes by 0.5% on average and 7% at most. Moving every atom changed three defects' by at most 0.2%. A mode near a band's edge can count as local in one cell and not in another, and one can be missed if it's weakly localised, above all in a gap, or if it lies mostly on a displaced neighbour. Under 1,000 cm⁻¹ HSE06's values, which come from its forces, are now and then rough. ", "definitions": "A local mode here lies outside the perfect crystal's phonon bands (over 1% above their top, or in a gap and 2.5% clear of them), and has at least 30% of its kinetic energy on the light atoms and their neighbours. The defect's other atoms may have modes of their own, which are given apart, and only where they were calculated and lie over 2% above the bands. The point group is that of the atoms within about 3 Å of the defect, to 0.05 Å. Modes that it makes degenerate are given as one, at their mean, since the cell's shape and its k-points can split them, and can lower the point group too. Wavenumbers are harmonic unless they're called anharmonic, and are for each element's commonest isotope. Whether a mode shows in infrared absorption or Raman scattering isn't calculated. A light atom's force constants and own wavenumbers are with every other atom held, along its three principal axes, and aren't lines of a spectrum. Its quartiles are those of the wavenumbers among which its kinetic energy along that axis is shared once all atoms move. Inside the host's bands these are rough, since they rest mostly on the perfect crystal's force constants, and are no sharp lines. A small v is a vacancy.", "structure_in_r²SCAN": {"shape": "One O lies 0.51 Å from a 4-fold site of As, with 3 Ga at 2.02 to 2.03 Å. One Si lies on a 4-fold site of As, with 4 Ga at 2.34 to 2.41 Å. Those two atoms are 4.47 Å apart.", "point_group": "Cs", "atoms_Å": {"O#1": "0.000 0.000 0.000", "Si#2": "-0.246 -3.158 -3.159", "Ga#3": "-1.427 1.013 1.012", "Ga#4": "1.016 -1.437 1.009", "Ga#5": "1.015 1.010 -1.437", "Ga#6": "-1.917 -2.002 -2.003", "Ga#7": "1.073 -4.503 -1.721", "Ga#8": "1.073 -1.720 -4.504", "Ga#9": "-1.690 -4.518 -4.518"}, "largest_force_left_eV/Å": 0.006}, "electrons_in_r²SCAN": {"net_spin_μB": 0, "least_gap_within_one_spin_at_the_k_point_eV": 1.13, "energies_of_other_net_spins_above_it_unrelaxed_with_64_sites_and_one_k_point_eV": {"2 μB": 1.27}}, "top_of_the_host's_phonon_bands_in_r²SCAN": "285 cm⁻¹, from the force constants of a perfect cell of 216 sites. Those lack the long-range field of the longest longitudinal optical waves, which may lie higher, or in a gap. Without that field a gap among the optical bands can also close, and a mode in it then isn't listed.", "local_modes": [{"r²SCAN_wavenumber_cm⁻¹": 415, "degeneracy": 1, "lies": "46% above the host's phonon bands", "shares_of_its_kinetic_energy": {"Si#2": 0.78, "Ga#6": 0.13, "Ga#8": 0.03, "Ga#7": 0.03}, "moves_for_a_longest_of_1": {"O#1": "0.08 -0.05 -0.04", "Si#2": "0.97 -0.16 -0.18", "Ga#6": "-0.21 0.11 0.11", "Ga#7": "-0.08 0.07 -0.07", "Ga#8": "-0.08 -0.07 0.07", "Ga#9": "-0.06 -0.04 -0.04"}, "changes_of_bonds_with_those_moves": {"O#1–Ga#3": 0.12, "Si#2–Ga#6": 1.12, "Si#2–Ga#8": -0.67, "Si#2–Ga#7": -0.65, "Si#2–Ga#9": 0.47}, "direction_of_Si#2's_move": "14° from a ⟨100⟩ direction", "isotopes_in_r²SCAN": [{"change": "³⁰Si in place of ²⁸Si at Si#2", "wavenumber_cm⁻¹": 404, "shift_cm⁻¹": -10.9}], "by_method_with_64_sites_and_one_k_point_cm⁻¹": {"r²SCAN": 419, "HSE06": 421, "PBEsol": 407, "RPBE": 414}, "methods'_range_as_%_of_their_mean": 3.6}, {"r²SCAN_wavenumber_cm⁻¹": 402, "degeneracy": 1, "lies": "41% above the host's phonon bands", "shares_of_its_kinetic_energy": {"Si#2": 0.8, "Ga#7": 0.1, "Ga#8": 0.1}, "moves_for_a_longest_of_1": {"Si#2": "-0.01 0.71 -0.71", "Ga#7": "0.11 -0.13 0.14", "Ga#8": "-0.11 -0.14 0.13"}, "changes_of_bonds_with_those_moves": {"Si#2–Ga#8": -1.05, "Si#2–Ga#7": 1.06}, "direction_of_Si#2's_move": "1° from a ⟨110⟩ direction", "isotopes_in_r²SCAN": [{"change": "³⁰Si in place of ²⁸Si at Si#2", "wavenumber_cm⁻¹": 391, "shift_cm⁻¹": -10.8}], "by_method_with_64_sites_and_one_k_point_cm⁻¹": {"r²SCAN": 397, "HSE06": 400, "PBEsol": 385, "RPBE": 397}, "methods'_range_as_%_of_their_mean": 3.9}, {"r²SCAN_wavenumber_cm⁻¹": 392, "degeneracy": 1, "lies": "37% above the host's phonon bands", "shares_of_its_kinetic_energy": {"O#1": 0.91, "Ga#3": 0.03}, "moves_for_a_longest_of_1": {"O#1": "0.81 -0.43 -0.41", "Si#2": "-0.04 0.04 0.04", "Ga#3": "-0.06 0.04 0.04", "Ga#4": "-0.05 0.03 0.02", "Ga#5": "-0.05 0.02 0.03"}, "changes_of_bonds_with_those_moves": {"O#1–Ga#3": 1.07, "O#1–Ga#4": -0.54, "O#1–Ga#5": -0.52}, "direction_of_O#1's_move": "19° from a ⟨111⟩ direction", "isotopes_in_r²SCAN": [{"change": "¹⁸O in place of ¹⁶O at O#1", "wavenumber_cm⁻¹": 372, "shift_cm⁻¹": -20.3}], "by_method_with_64_sites_and_one_k_point_cm⁻¹": {"r²SCAN": 396, "HSE06": 401, "PBEsol": 386, "RPBE": 380}, "methods'_range_as_%_of_their_mean": 5.4}, {"r²SCAN_wavenumber_cm⁻¹": 388, "degeneracy": 1, "lies": "36% above the host's phonon bands", "shares_of_its_kinetic_energy": {"O#1": 0.92, "Ga#5": 0.02, "Ga#4": 0.02}, "moves_for_a_longest_of_1": {"O#1": "-0.01 -0.70 0.71", "Ga#3": "0.00 0.04 -0.05", "Ga#4": "-0.01 0.05 -0.05", "Ga#5": "0.01 0.05 -0.05"}, "changes_of_bonds_with_those_moves": {"O#1–Ga#4": -0.91, "O#1–Ga#5": 0.93}, "direction_of_O#1's_move": "1° from a ⟨110⟩ direction", "isotopes_in_r²SCAN": [{"change": "¹⁸O in place of ¹⁶O at O#1", "wavenumber_cm⁻¹": 368, "shift_cm⁻¹": -20.3}]}, {"r²SCAN_wavenumber_cm⁻¹": 351, "degeneracy": 1, "lies": "23% above the host's phonon bands", "motion": "It mainly stretches Ga#9–Si#2.", "shares_of_its_kinetic_energy": {"Si#2": 0.72, "Ga#9": 0.14, "Ga#6": 0.09}, "moves_for_a_longest_of_1": {"O#1": "-0.12 -0.01 -0.01", "Si#2": "0.28 0.68 0.68", "Ga#6": "0.15 -0.11 -0.11", "Ga#7": "-0.04 0.03 -0.06", "Ga#8": "-0.04 -0.06 0.03", "Ga#9": "-0.16 -0.16 -0.16"}, "changes_of_bonds_with_those_moves": {"Si#2–Ga#6": -0.69, "Si#2–Ga#8": -0.26, "Si#2–Ga#7": -0.26, "Si#2–Ga#9": 1.22}, "direction_of_Si#2's_move": "16° from a ⟨110⟩ direction", "isotopes_in_r²SCAN": [{"change": "³⁰Si in place of ²⁸Si at Si#2", "wavenumber_cm⁻¹": 343, "shift_cm⁻¹": -8.5}]}, {"r²SCAN_wavenumber_cm⁻¹": 289, "degeneracy": 1, "lies": "1% above the host's phonon bands, but so near them that the longest longitudinal optical waves, which the cell lacks, may reach it", "shares_of_its_kinetic_energy": {"O#1": 0.38, "Ga#4": 0.07, "Ga#5": 0.07, "Ga#3": 0.06}, "moves_for_a_longest_of_1": {"O#1": "-0.60 -0.57 -0.57", "Ga#3": "0.03 0.14 0.14", "Ga#4": "0.14 0.05 0.14", "Ga#5": "0.14 0.14 0.05", "Ga#6": "-0.09 0.01 0.01", "Ga#7": "0.05 -0.05 0.05", "Ga#8": "0.05 0.05 -0.05", "Ga#9": "-0.02 -0.04 -0.04"}, "changes_of_bonds_with_those_moves": {"O#1–Ga#3": 0.26, "O#1–Ga#4": 0.29, "O#1–Ga#5": 0.29}, "direction_of_O#1's_move": "2° from a ⟨111⟩ direction", "isotopes_in_r²SCAN": [{"change": "¹⁸O in place of ¹⁶O at O#1", "no_value": "It then mixes with other modes, or no longer counts as local."}]}], "light_atoms_in_r²SCAN": [{"atom": "O#1", "neighbours_Å": {"Ga#3": 2.021, "Ga#4": 2.029, "Ga#5": 2.029}, "principal_axes": [{"axis": "0.81 -0.42 -0.41", "force_constant_eV/Å²": 8.44, "own_wavenumber_cm⁻¹": 379, "quartiles_cm⁻¹": [390, 390, 390]}, {"axis": "-0.01 -0.70 0.71", "force_constant_eV/Å²": 8.27, "own_wavenumber_cm⁻¹": 375, "quartiles_cm⁻¹": [390, 390, 390]}, {"axis": "0.59 0.57 0.57", "force_constant_eV/Å²": 3.71, "own_wavenumber_cm⁻¹": 251, "quartiles_cm⁻¹": [220, 270, 290]}]}, {"atom": "Si#2", "neighbours_Å": {"Ga#6": 2.338, "Ga#8": 2.37, "Ga#7": 2.37, "Ga#9": 2.405}, "principal_axes": [{"axis": "-0.98 0.13 0.16", "force_constant_eV/Å²": 14.5, "own_wavenumber_cm⁻¹": 375, "quartiles_cm⁻¹": [420, 420, 420]}, {"axis": "0.02 -0.71 0.70", "force_constant_eV/Å²": 13.6, "own_wavenumber_cm⁻¹": 364, "quartiles_cm⁻¹": [400, 400, 400]}, {"axis": "0.20 0.69 0.69", "force_constant_eV/Å²": 9.87, "own_wavenumber_cm⁻¹": 310, "quartiles_cm⁻¹": [240, 350, 350]}]}], "bonds_by_method_with_64_sites_and_one_k_point_Å": {"mean from O#1 to Ga#3, Ga#4 and Ga#5": {"r²SCAN": 2.026, "HSE06": 2.02, "PBEsol": 2.02, "RPBE": 2.045}, "mean from Si#2 to Ga#6, Ga#8, Ga#7 and Ga#9": {"r²SCAN": 2.37, "HSE06": 2.373, "PBEsol": 2.371, "RPBE": 2.367}}, "host_crystal": {"primitive_cell_Å": ["2.8340 -2.8341 0.0000", "-2.8340 0.0000 -2.8340", "2.8340 2.8341 0.0000"], "supercell_matrices": {"64 sites": [[2, 4, 2], [2, 0, 2], [2, 0, -2]]}}, "run_times": ["r²SCAN relaxation, force constants and local modes, in VASP, in the small cell, on a 2×2×2 k-mesh (64 atoms): 8,412 s on 32 vCPUs (AMD EPYC).", "r²SCAN relaxation and displacements, in VASP, in the small cell (64 atoms): 1,176 s on 16 vCPUs (Intel Xeon).", "HSE06 relaxation and displacements, in VASP, in the small cell (64 atoms): 2,063 s on 32 vCPUs (AMD EPYC).", "PBEsol relaxation and displacements, in VASP, in the small cell (64 atoms): 437 s on 16 vCPUs (Intel Xeon).", "RPBE relaxation and displacements, in VASP, in the small cell (64 atoms): 700 s on 16 vCPUs (AMD EPYC).", "r²SCAN single point at another spin, in VASP, in the small cell (64 atoms): 146 s on 32 vCPUs (AMD EPYC)."]}